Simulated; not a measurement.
{"material": "P4/mbm Nb₃Si₂(100) on I4/mmm PbF₄(001)", "family": "metals on semiconductors and insulators", "design": {"substrate": "PbF4", "film": "Nb3Si2", "fit": 1}, "method": "Our DFT code. r²SCAN+rVV10 with PAW at 480 eV and a dipole correction, on two stoichiometric slabs that meet at one interface, in vacuum. A metal's slab is about 12 Å thick, and another's about 18 to 22 Å, or less in the densest crystals. The learned potential PET-MAD, with D3, thins the strained film, relaxes each slab's far face, and searches the placings of a few stored endings. It moves a magnetic metal, and some other magnets, only as a whole, and those thin as a usual metal does. For up to three pairs of endings, DFT then relaxes up to 6 Å on each side of the interface, with the rest of the film rigid, and the same atoms of each slab alone. The values are those of the pair with the highest work of separation less the cost of its two cuts, which is the potential's less what the bare slabs gain in DFT. Band edges are the unstrained bulk crystals' in HSE06, plus spin–orbit shifts from r²SCAN in VASP where an element is as heavy as Cu (in a magnet, only with Se, Br, Te or I). They are lined up by the atoms' potentials in each slab's middle, and followed to the interface along any field there. Where a metal's carriers enter r²SCAN's own bands, they are read just behind the relaxed atoms. The crystals were relaxed once beforehand in VASP's r²SCAN+rVV10, and PET-MAD ranked their faces.", "check_against_measurements": {"summary": "The barriers were compared with published measurements on 249 pairs, whatever face was measured and with a pair's two barriers related by its measured gap, and were 0.45 eV off for electrons and 0.53 for holes (root mean square), with the largest misses on wide gaps. Their differences between two substrates under one metal beat predicting none, though for electrons only narrowly without the gaps of over 5 eV, but those between two metals on one substrate didn't: they were 0.44 eV off against 0.38, though 70% of those measured at 0.2 eV or more had the right sign. The works were compared with those of 62 pairs, mostly from liquid drops on ceramics or glass and then raised by 28% (the median by which the solid metals' calculated surface energies exceed their liquids' measured surface tensions), and were 0.76 J/m² too high on average, most of all on nitrides, SiC and diamond, and their differences were worse than predicting none (1.04 against 0.54 J/m²). The dipole is unchecked. Where two metals' barriers were calculated to differ by 0.65 eV or more, the measured difference was typically a third of that, so a ranking of metals is the calculation's, and may not hold in real contacts. The 25 electron barriers that were calculated at 0.6 eV or less, with 1.5 eV or more for holes, were 0.5 eV too low on average. About a fifth of the library was added after this comparison: most of its magnets, ordered alloys and semimetals, every crystal of over 24 atoms, and those with Pr, Nd or a noble gas. Eleven electron barriers with those metals, seven of them Cr's, were then 0.77 eV off, or 0.43 without Cr on BN, which was 2.2 eV too low. Three more were stopped unfinished.", "properties": {"electron barrier": {"bar": "missed, with an error in a change of substrate of 0.63 eV, against a bar of 0.40 and 1.31 for predicting no change", "least_change_taken_as_resolved": "0.65 eV"}, "hole barrier": {"bar": "missed, with an error in a change of substrate of 0.80 eV, against a bar of 0.40 and 1.71 for predicting no change", "least_change_taken_as_resolved": "0.8 eV"}}, "failed": {"a barrier's change between two metals on one substrate": "an error of 0.44 eV, against a bar of 0.40 and 0.38 for predicting no change", "work of separation": "an error in a change of 1.04 J/m², against a bar of 0.45 and 0.54 for predicting no change"}}, "known_limit": "Against measurements of liquid metals on crystals with a gap, this method's works of separation did worse than predicting no change. They are those of ideal, clean faces, and can be many times the measured ones, above all on diamond, SiC and nitrides. Our DFT code often warns that a k-mesh, which is shifted off Γ, lacks the crystal's symmetry. For 107 bulk crystals with that warning, the HSE06 gaps were within 0.1 eV of VASP's. Its effect on the slabs is untested.", "no_result": "In the learned potential PET-MAD the two crystals' atoms mix at once, so the search found no abrupt interface.", "run_times": ["r²SCAN+rVV10 potentials and edges of a bulk crystal in our DFT code (5 atoms): 5 s on 16 vCPUs (AMD EPYC).", "HSE06 band edges of a bulk crystal in our DFT code (5 atoms): 6 s on 16 vCPUs (AMD EPYC)."]}